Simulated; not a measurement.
{"reaction": "Cu(P(CH3)3)Cp + Cl → Cu(P(CH2)(CH3)2)Cp + HCl", "what": "Abstraction in the gas: Cl takes H from C.", "abbreviations": {"Cp": "cyclopentadienyl, C5H5"}, "about": "One reaction of two uncharged molecules in the gas. The first is a precursor for atomic layer or chemical vapour deposition, a fragment of one or the product of its earlier exchanges, and the other a co-reactant, etchant, by-product or radical that it may meet. Such reactions run where doses overlap, and are only analogues of those on a surface. The reaction was listed by rule, so the same pair may react faster in another way, and its molecules may never have been made. Each is taken as a monomer, though some, such as BH3 and many of Al's, dimerise. Formulas show which atoms are joined, and no multiple bonds.", "method": {"program": "PySCF 2.15.1, in Gaussian basis sets with density fitting. Elements beyond Kr have scalar-relativistic core potentials, and lighter ones no relativity.", "search": "The learned potential OrbMol-v2 searched each molecule's shapes, conformers and spins. It sought the path from random guesses with the bonds half made, and by drawing the free molecules together, and followed each saddle down on both sides. Isomers of one complex are taken to interconvert freely.", "structures": "The lowest few forms of each molecule and the lowest path's saddles were relaxed in ωB97X-D3(BJ), in def2-TZVP with def2-SVP on C and H. So were that path's intermediates, and the reactants' complex and the deepest one where the potential binds them by over 34 kJ/mol, in one whole spin. That functional also gave the harmonic vibrations (by finite differences), the dipoles, the Mayer bond orders and the Hirshfeld charges, whose free atoms are spherical, spin-restricted Hartree–Fock ones.", "energies": "Single points on those structures in def2-TZVPD, with no counterpoise correction. ωB97M-V is the main method, and each molecule has the spin that is lowest in it. Open shells are unrestricted, and so is a singlet saddle, pair's complex or molecule with a partly filled d shell, where ωB97X-D3(BJ) finds that lower. Those states were tested for stability only in that functional, from which the others start. The d⁰ molecules of Cr, Ru and Os were tested too, unless a doubt says otherwise, but are taken as open shells only where all four functionals prefer that by 8 kJ/mol or more, since exact exchange favours it. Other singlet molecules are restricted and untested. r²SCAN has no exact exchange, and usually puts barriers too low. Spin–orbit coupling is left out, but for the levels of free O, OH and halogen atoms, which are from separate first-order PBE0 runs in our DFT code.", "thermal_terms": "Ideal gases at 1 bar, of rigid rotors with unscaled harmonic vibrations, each in one conformer. The entropy of modes under about 100 cm⁻¹ is damped by Grimme's formula. All the methods share these terms.", "rates": "Transition-state theory from the free reactants over each saddle, with Eckart's tunnelling. That is in series with their meeting, as hard spheres 5 Å across, and with the products' parting, by detailed balance with such a meeting (or for a single product, with its falling apart at kT/h). They're forward rates, in the limit of high pressure, with any complex in a steady state. An error of 10 kJ/mol changes one eightfold at 300 °C. The shared entropies' error can be tenfold too, and isn't in the spread."}, "known_errors": ["Against measurements on small molecules, ωB97M-V missed three of our five marks. Its reaction enthalpies are off by 7 kJ/mol on average (8%) in 27 cases with no transition metal, which passed, and by 20 (24%) in 14 with one, which missed. Its 16 rates of abstraction are off threefold on average, which passed. Its 12 other rates are off twentyfold, and their changes between like cases by 106%, which missed. The worst are its only two of transition metals: Ti(NMe2)4 with NH3 is ten million times too slow, for no known reason, and Fe(CO)4 with H2, which changes spin, 20,000 times too fast. Its 20 activation energies are off by 7 kJ/mol (42%), which missed. In that order CCSD(T), which lacks that Ti case, is off by 6%, 16%, elevenfold, eightfold and 21%. Four more cases have no calculated rate. Nearly all the rates are of silanes and germanes, and none is of Mo, W, Ru, Rh or Ir, nor of an exchange between centres, a silylation, an addition to an oxo or a transfer of O.", "In 47 random cases with a rate, most of them small, a separate search from other random starts gave one over ten times higher in 1 (2%), by 300,000 times, and over ten times lower in 2.", "DFT refines only the potential's lowest saddle for a stage, unless that fails. "], "molecules": {"Cu(P(CH3)3)Cp": {"spin": "singlet", "reacting_bonds": ["C–H 1.10 Å, order 0.94"], "charges_e": ["Cu +0.28", "C -0.17"], "dipole_D": 5.79, "symmetry_number": 1}, "Cl": {"spin": "doublet", "dipole_D": 0.0, "symmetry_number": 1}, "Cu(P(CH2)(CH3)2)Cp": {"spin": "doublet", "charges_e": ["Cu +0.28"], "dipole_D": 5.28, "symmetry_number": 1}, "HCl": {"spin": "singlet", "reacting_bonds": ["Cl–H 1.28 Å, order 0.99"], "charges_e": ["Cl -0.13"], "dipole_D": 1.26, "symmetry_number": 1}}, "reaction_enthalpy_at_298_K_kJ_mol": {"ωB97M-V": -9.6, "PW6B95-D3(BJ)": -15.3, "PBE0-D3(BJ)": -18.2, "r²SCAN-D4": -32.4, "range": "22.8 kJ/mol, 121% of their mean size", "signs": "agree"}, "of_which_zero_point_kJ_mol": -19.1, "reaction_entropy_at_298_K_J_mol_K": 36.9, "ωB97M-V_reaction_free_energy_at_1_bar_kJ_mol": {"100 °C": -23.4, "200 °C": -27.3, "300 °C": -31.3, "400 °C": -35.3}, "paths": [{"whole_spin": "doublet", "tries": 224, "path": "The lowest found. A lower one may exist.", "stages": [{"saddle_between": "the reactants' complex and the products' complex, by descents on the potential, whose saddle is like this one", "imaginary_mode_cm-1": "1006i", "enthalpy_over_the_free_reactants_at_298_K_kJ_mol": {"ωB97M-V": -21.1, "PW6B95-D3(BJ)": -48.2, "PBE0-D3(BJ)": -60.0, "r²SCAN-D4": -86.4, "range": "65.3 kJ/mol, 121% of their mean size", "signs": "agree"}, "of_which_zero_point_kJ_mol": -17.5, "entropy_at_298_K_J_mol_K": -116.1, "parting": ["C–H 1.38 Å, order 0.44"], "forming": ["Cl–H 1.50 Å, order 0.58"], "charge_on_the_first_reactants_atoms_e": 0.24, "spin_on_them": 0.7, "structure_Å": "Cu 0.00 0.00 0.00; C 2.68 0.25 -2.05; H 3.01 0.53 -3.06; H 2.82 -0.83 -1.90; H 3.27 0.79 -1.30; P 0.93 0.65 -1.81; C 0.07 -0.22 -3.10; H -0.98 0.07 -3.24; H 0.67 0.21 -4.27; H 0.22 -1.30 -3.12; C 0.79 2.41 -2.24; H 1.34 3.00 -1.49; H -0.27 2.70 -2.21; H 1.20 2.59 -3.24; C 0.52 -0.28 2.14; H 1.52 -0.19 2.56; C -0.08 -1.47 1.65; H 0.38 -2.45 1.62; C -1.41 -1.15 1.23; H -2.14 -1.85 0.82; C -1.63 0.24 1.47; H -2.55 0.79 1.29; C -0.44 0.78 2.04; H -0.29 1.81 2.35; Cl 1.33 0.68 -5.53"}], "lowest_complexes_found": [{"what": "the reactants' complex", "enthalpy_over_the_free_reactants_at_298_K_kJ_mol": {"ωB97M-V": -224.0, "PW6B95-D3(BJ)": -231.9, "PBE0-D3(BJ)": -236.7, "r²SCAN-D4": -248.3, "range": "24.3 kJ/mol, 10% of their mean size", "signs": "agree"}, "entropy_at_298_K_J_mol_K": -116.7, "parting": ["C–H 1.10 Å, order 0.93"], "forming": ["Cl–H 2.93 Å, order 0.02"], "other_bonds_between_the_two": ["Cu–Cl 2.23 Å, order 0.79"], "charge_on_the_first_reactants_atoms_e": 0.45, "spin_on_them": 0.89}]}], "rates": {"°C": [100, 200, 300, 400], "log10_rate_constant_cm3_per_molecule_and_s": {"ωB97M-V": [-9.8, -10.2, -10.4, -10.6], "PW6B95-D3(BJ)": [-9.4, -9.3, -9.3, -9.3], "PBE0-D3(BJ)": [-9.4, -9.3, -9.3, -9.3], "r²SCAN-D4": [-9.4, -9.3, -9.3, -9.3], "range": [0.4, 0.9, 1.1, 1.3]}, "ωB97M-V_log10_chance_per_collision": [-0.4, -0.8, -1.1, -1.3], "ωB97M-V_limited_at_300_°C_by": "a saddle", "ωB97M-V_tunnelling_factor_at_the_highest_saddle": [1.0, 1.0, 1.0, 1.0]}, "doubts": ["Some of these results are doubtful; see the notes after them."], "notes_on_the_results": {"doubts": ["Its highest saddle lies below the free reactants in electronic energy, where transition-state theory overstates the rate. No barrier was sought on the way into the complex before it.", "At 100 °C and 1 bar a complex's free energy in ωB97M-V is 157 kJ/mol under both the free reactants' and the products'. So once collisions have cooled it the pair can be held there, and the products may come far more slowly than this rate, which counts only free reactants."]}, "run_times": ["search over shapes, conformers and spins, with the learned potential OrbMol-v2, 3 runs (2 to 24 atoms): 10 to 91 s each on 4 vCPUs (AMD EPYC).", "ωB97X-D3(BJ) relaxations and vibrations, and single points in four functionals, in PySCF, 2 runs (23 to 24 atoms): 1,854 to 3,212 s each on 8 vCPUs (AMD EPYC).", "ωB97X-D3(BJ) relaxations and vibrations, and single points in four functionals, in PySCF, 2 runs (1 to 2 atoms): 4 to 8 s each on 4 vCPUs (AMD EPYC).", "search for a reaction's path, with the learned potential OrbMol-v2, 2 runs (25 atoms): 768 to 891 s each on 16 vCPUs (AMD EPYC).", "ωB97X-D3(BJ) saddle search and vibrations, and single points in four functionals, in PySCF (25 atoms): 3,834 s on 16 vCPUs (Intel Xeon).", "ωB97X-D3(BJ) relaxation of a complex, its vibrations, and single points in four functionals, in PySCF (25 atoms): 3,681 s on 16 vCPUs (AMD EPYC)."]}